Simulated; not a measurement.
{"material": "P-3m1 BaMg₂Sb₂(0001) on F-43m BeS(110)", "family": "junctions of semiconductors and insulators", "design": {"substrate": "BeS", "film": "BaMg2Sb2", "fit": 1}, "method": "One abrupt interface between two stoichiometric slabs in vacuum, at 0 K, with the film strained to the substrate. Indices are on the axes of each space group's standard setting. Each crystal was relaxed beforehand in r²SCAN+rVV10 in VASP. The learned potential PET-MAD ranked its faces and endings, and with D3 chose the arrangement, and but for magnetic metals and some other magnets set the film's thinning and inner displacements and each slab's far face, which DFT holds as they are. r²SCAN+rVV10 in our DFT code (PAW, 480 eV, dipole correction) relaxed up to 6 Å on each side of the interface, and the same atoms of each slab alone, for up to three pairs of endings. The values are those of the pair with the highest work of separation less the cost of its two cuts, which is the potential's less what the bare slabs gain in DFT. Band edges are those of the unstrained bulk crystals in HSE06, plus any spin–orbit shift from r²SCAN in VASP, lined up by the atoms' potentials in each slab's middle, and followed to the interface along any field there.", "check_against_measurements": {"summary": "The valence offsets were compared with published measurements on 103 pairs, whatever face was measured, and the conduction offsets on 40, many of them derived from measured gaps. They were 0.91 and 0.93 eV off (root mean square). Half of the valence offsets were within 0.38 eV, but 19 missed by over 1 eV, and the worst by 3.9 eV. Sorted afterwards, those with a face that is said to be made neutral by a partly filled plane, or with a warning of a field, did no better than predicting no change, and those with a gap of over 6 eV were about 1.2 eV off. The work and the dipole are unchecked. About a fifth of the library was added after this comparison: most of its magnets, ordered alloys and semimetals, every crystal of over 24 atoms, and those with Pr, Nd or a noble gas.", "properties": {"valence offset": {"bar": "missed, with a mean error in a change of 0.92 eV, against a bar of 0.35 and 1.76 for predicting no change", "least_change_taken_as_resolved": "0.95 eV"}, "conduction offset": {"bar": "missed, with a mean error in a change of 0.70 eV, against a bar of 0.35 and 1.42 for predicting no change", "least_change_taken_as_resolved": "0.95 eV"}}}, "known_limit": "Our DFT code often warns that a k-mesh, which is shifted off Γ, lacks the crystal's symmetry. For 107 bulk crystals with that warning, the HSE06 gaps were within 0.1 eV of VASP's. Its effect on the slabs is untested.", "warnings": ["Nothing tests how far the two crystals would react in time, or whether this interface could be grown. Other faces, endings or oxygen contents can give very different values."], "substrate": {"formula": "BeS", "space_group": "F-43m", "lattice_lengths_A": [4.865, 4.865, 4.865], "face": "(110)", "cells_in_the_ending": 1, "outer_planes_before_relaxing": "BeS, BeS at 1.7 Å", "on_the_relaxed_bare_face": "each element's outermost atom lies at a depth of 0.0 Å for S and 0.5 Å for Be", "hse06_gap_eV": 4.08, "r2scan_rvv10_gap_without_spin_orbit_coupling_eV": 3.53, "spin_orbit_coupling_included": false, "bare_ionisation_energy_eV": 7.18, "bare_electron_affinity_eV": 3.1}, "film": {"formula": "BaMg2Sb2", "space_group": "P-3m1", "lattice_lengths_A": [4.776, 4.776, 8.149], "face": "(0001)", "cells_in_the_ending": 1, "outer_planes_before_relaxing": "Mg, Sb at 0.9 Å", "on_the_relaxed_bare_face": "each element's outermost atom lies at a depth of 0.0 Å for Mg, 0.5 Å for Sb and 2.7 Å for Ba", "note": "The lattice lengths are the unstrained crystal's, and the bare levels the strained film's.", "hse06_gap_eV": 1.17, "r2scan_rvv10_gap_without_spin_orbit_coupling_eV": 1.16, "spin_orbit_coupling_included": true, "bare_ionisation_energy_eV": 4.43, "bare_electron_affinity_eV": 3.26}, "fit": "4 cells of BaMg₂Sb₂(0001) on 5 of BeS(110), with [11-20] along [001], in 83.7 Å² and 170 atoms; the film is strained by +4.0% and +1.9% in the plane and −1.8% along its normal", "values": {"valence_offset_eV": 2.83, "conduction_offset_eV": -0.09, "work_of_separation_J_per_m2": 0.33, "shortest_distance_across_A": 2.59, "interface_dipole_eV": 0.08, "alignment": "between types I and II, as the two conduction edges are nearly level"}, "standard_errors": {}, "definitions": {"valence_offset_eV": "The film's valence edge less the substrate's.", "conduction_offset_eV": "The film's conduction edge less the substrate's.", "work_of_separation_J_per_m2": "The energy to part the interface into two relaxed slabs, with the film still strained.", "shortest_distance_across_A": "The shortest distance between an atom of the substrate and one of the film.", "interface_dipole_eV": "How far joining raises the film's levels against the substrate's, from where a common vacuum level puts them."}, "search": ["the learned potential PET-MAD, with D3's dispersion, relaxed 32 placings, and has a work of separation of 0.42 J/m² for this one", "BeS ends, before relaxing and in one cell of its face, in BeS, BeS at 1.7 Å", "BaMg₂Sb₂ ends, before relaxing and in one cell of its face, in Mg, Sb at 0.9 Å"], "other_endings": [], "bonding": "shortest distance across 2.59 Å (Mg–S, the film's atom first); contacts within 1.17 times their covalent radii and 0.7 Å of both atoms' shortest: Mg–S 3.6 per nm² at 2.59–2.84 Å, Sb–Be 1.2 per nm² at 2.66 Å", "structure": {"cell_A": [[0.0, 4.865, 0.0], [-17.199, 0.0, 0.0], [0.0, 0.0, 56.0]], "symbols": "Be S Be S Be S Be S Be S Be S Be S Be S Be S Be S Be S Be S Be S Be S Be S Be S Be S Be S Be S Be S Be S Be S Be S Be S Be S Be S Be S Be S Be S Be S Be S Be S Be S Be S Be S Be S Be S Be S Be S Be S Be S Be S Be S Be S Be S Be S Be S Be S Be S Be S Be S Be S Be S Be S Be S Mg Sb Ba Sb Mg Mg Sb Ba Sb Mg Mg Sb Ba Sb Mg Mg Sb Ba Sb Mg Mg Sb Ba Sb Mg Mg Sb Ba Sb Mg Mg Sb Ba Sb Mg Mg Sb Ba Sb Mg Mg Sb Ba Sb Mg Mg Sb Ba Sb Mg Mg Sb Ba Sb Mg Mg Sb Ba Sb Mg", "substrate_atoms": 110, "positions_from_the_learned_potential_A": [[-13.76, 4.53, 7.81], [-12.04, 3.59, 7.32], [-12.04, 2.43, 9.07], [-13.76, 1.22, 9.12], [-13.76, 4.86, 10.85], [-12.04, 3.64, 10.82], [-12.04, 2.43, 12.54], [-13.76, 1.22, 12.54], [-13.76, 0.0, 14.26], [-12.04, 3.65, 14.26], [-12.04, 2.43, 15.98], [-13.76, 1.22, 15.98], [-13.76, 0.0, 17.7], [-12.04, 3.65, 17.7], [-12.04, 2.43, 19.42], [-13.76, 1.22, 19.42], [-13.77, 4.86, 21.09], [-12.04, 3.66, 21.12], [-12.02, 2.42, 22.79], [-13.74, 1.23, 22.83], [-13.67, 4.55, 24.12], [-11.98, 3.53, 24.55], [-10.32, 4.53, 7.81], [-8.6, 3.59, 7.32], [-8.6, 2.43, 9.07], [-10.32, 1.22, 9.12], [-10.32, 4.86, 10.85], [-8.6, 3.64, 10.82], [-8.6, 2.43, 12.54], [-10.32, 1.22, 12.54], [-10.32, 0.0, 14.26], [-8.6, 3.65, 14.26], [-8.6, 2.43, 15.98], [-10.32, 1.22, 15.98], [-10.32, 0.0, 17.7], [-8.6, 3.65, 17.7], [-8.6, 2.43, 19.42], [-10.32, 1.22, 19.42], [-10.31, 4.85, 21.07], [-8.59, 3.66, 21.12], [-8.6, 2.46, 22.84], [-10.31, 1.23, 22.79], [-10.32, 4.55, 24.06], [-8.63, 3.64, 24.58], [-6.88, 4.53, 7.81], [-5.16, 3.59, 7.32], [-5.16, 2.43, 9.07], [-6.88, 1.22, 9.12], [-6.88, 4.86, 10.85], [-5.16, 3.64, 10.82], [-5.16, 2.43, 12.54], [-6.88, 1.22, 12.54], [-6.88, 0.0, 14.26], [-5.16, 3.65, 14.26], [-5.16, 2.43, 15.98], [-6.88, 1.22, 15.98], [-6.88, 0.0, 17.7], [-5.16, 3.65, 17.7], [-5.16, 2.43, 19.42], [-6.88, 1.22, 19.42], [-6.86, 4.86, 21.09], [-5.15, 3.65, 21.17], [-5.15, 2.45, 22.92], [-6.89, 1.26, 22.8], [-6.93, 4.57, 24.04], [-5.26, 3.64, 24.68], [-3.44, 4.53, 7.81], [-1.72, 3.59, 7.32], [-1.72, 2.43, 9.07], [-3.44, 1.22, 9.12], [-3.44, 4.86, 10.85], [-1.72, 3.64, 10.82], [-1.72, 2.43, 12.54], [-3.44, 1.22, 12.54], [-3.44, 0.0, 14.26], [-1.72, 3.65, 14.26], [-1.72, 2.43, 15.98], [-3.44, 1.22, 15.98], [-3.44, 0.0, 17.7], [-1.72, 3.65, 17.7], [-1.72, 2.43, 19.42], [-3.44, 1.22, 19.42], [-3.45, 0.03, 21.18], [-1.74, 3.65, 21.17], [-1.77, 2.43, 22.89], [-3.46, 1.2, 23.01], [-3.48, 4.75, 24.77], [-1.69, 3.6, 24.62], [-0.0, 4.53, 7.81], [-15.48, 3.59, 7.32], [-15.48, 2.43, 9.07], [-17.2, 1.22, 9.12], [-17.2, 4.86, 10.85], [-15.48, 3.64, 10.82], [-15.48, 2.43, 12.54], [0.0, 1.22, 12.54], [-17.2, 0.0, 14.26], [-15.48, 3.65, 14.26], [-15.48, 2.43, 15.98], [-17.2, 1.22, 15.98], [0.0, 0.0, 17.7], [-15.48, 3.65, 17.7], [-15.48, 2.43, 19.42], [-17.2, 1.22, 19.42], [-0.01, 4.86, 21.11], [-15.48, 3.64, 21.17], [-15.47, 2.43, 22.88], [-0.0, 1.24, 22.87], [-17.18, 4.59, 24.2], [-15.41, 3.68, 24.65], [-12.16, 4.72, 48.68], [-10.72, 2.28, 48.22], [-13.58, 2.29, 45.96], [-12.14, 4.72, 43.84], [-10.7, 2.28, 42.99], [-12.15, 4.72, 40.96], [-10.71, 2.28, 40.11], [-13.58, 2.28, 37.98], [-12.14, 4.72, 35.84], [-10.7, 2.28, 34.99], [-12.15, 4.72, 32.96], [-10.71, 2.28, 32.11], [-13.57, 2.32, 30.0], [-12.15, 4.83, 27.92], [-10.76, 2.42, 27.14], [-7.86, 2.28, 48.68], [-6.42, 4.72, 48.22], [-9.28, 4.72, 45.96], [-7.84, 2.28, 43.84], [-6.4, 4.72, 42.99], [-7.85, 2.28, 40.96], [-6.41, 4.72, 40.11], [-9.28, 4.72, 37.98], [-7.84, 2.28, 35.84], [-6.4, 4.72, 34.99], [-7.85, 2.28, 32.96], [-6.41, 4.72, 32.11], [-9.26, 4.67, 29.93], [-7.83, 2.13, 27.86], [-6.36, 4.51, 27.07], [-3.56, 4.72, 48.68], [-2.12, 2.28, 48.22], [-4.98, 2.29, 45.96], [-3.54, 4.72, 43.84], [-2.1, 2.28, 42.99], [-3.55, 4.72, 40.96], [-2.11, 2.28, 40.11], [-4.98, 2.28, 37.98], [-3.54, 4.72, 35.84], [-2.1, 2.28, 34.99], [-3.55, 4.72, 32.96], [-2.11, 2.28, 32.11], [-4.96, 2.3, 29.86], [-3.46, 0.1, 27.5], [-1.91, 2.51, 26.96], [-16.46, 2.28, 48.68], [-15.02, 4.72, 48.22], [-0.68, 4.72, 45.96], [-16.44, 2.28, 43.84], [-15.0, 4.72, 42.99], [-16.45, 2.28, 40.96], [-15.01, 4.72, 40.11], [-0.68, 4.72, 37.98], [-16.44, 2.28, 35.84], [-15.0, 4.72, 34.99], [-16.45, 2.28, 32.96], [-15.01, 4.72, 32.11], [-0.69, 4.69, 29.95], [-16.42, 2.18, 27.97], [-15.02, 4.58, 27.25]], "relaxed_positions_A": [[-13.76, 4.53, 7.81], [-12.04, 3.59, 7.32], [-12.04, 2.43, 9.07], [-13.76, 1.22, 9.12], [-13.76, 4.86, 10.85], [-12.04, 3.64, 10.82], [-12.04, 2.43, 12.54], [-13.76, 1.22, 12.54], [-13.76, 0.0, 14.26], [-12.04, 3.65, 14.26], [-12.04, 2.43, 15.98], [-13.76, 1.22, 15.98], [-13.76, 0.0, 17.7], [-12.04, 3.65, 17.7], [-12.04, 2.43, 19.42], [-13.76, 1.22, 19.42], [-13.77, 4.85, 21.11], [-12.04, 3.65, 21.11], [-12.02, 2.41, 22.8], [-13.74, 1.22, 22.84], [-13.66, 4.6, 24.23], [-11.98, 3.51, 24.53], [-10.32, 4.53, 7.81], [-8.6, 3.59, 7.32], [-8.6, 2.43, 9.07], [-10.32, 1.22, 9.12], [-10.32, 4.86, 10.85], [-8.6, 3.64, 10.82], [-8.6, 2.43, 12.54], [-10.32, 1.22, 12.54], [-10.32, 0.0, 14.26], [-8.6, 3.65, 14.26], [-8.6, 2.43, 15.98], [-10.32, 1.22, 15.98], [-10.32, 0.0, 17.7], [-8.6, 3.65, 17.7], [-8.6, 2.43, 19.42], [-10.32, 1.22, 19.42], [-10.31, 4.85, 21.09], [-8.59, 3.65, 21.12], [-8.6, 2.44, 22.85], [-10.31, 1.22, 22.79], [-10.33, 4.57, 24.13], [-8.64, 3.62, 24.57], [-6.88, 4.53, 7.81], [-5.16, 3.59, 7.32], [-5.16, 2.43, 9.07], [-6.88, 1.22, 9.12], [-6.88, 4.86, 10.85], [-5.16, 3.64, 10.82], [-5.16, 2.43, 12.54], [-6.88, 1.22, 12.54], [-6.88, 0.0, 14.26], [-5.16, 3.65, 14.26], [-5.16, 2.43, 15.98], [-6.88, 1.22, 15.98], [-6.88, 0.0, 17.7], [-5.16, 3.65, 17.7], [-5.16, 2.43, 19.42], [-6.88, 1.22, 19.42], [-6.86, 4.86, 21.11], [-5.15, 3.64, 21.17], [-5.15, 2.45, 22.94], [-6.88, 1.25, 22.81], [-6.93, 4.59, 24.12], [-5.26, 3.63, 24.69], [-3.44, 4.53, 7.81], [-1.72, 3.59, 7.32], [-1.72, 2.43, 9.07], [-3.44, 1.22, 9.12], [-3.44, 4.86, 10.85], [-1.72, 3.64, 10.82], [-1.72, 2.43, 12.54], [-3.44, 1.22, 12.54], [-3.44, 0.0, 14.26], [-1.72, 3.65, 14.26], [-1.72, 2.43, 15.98], [-3.44, 1.22, 15.98], [-3.44, 0.0, 17.7], [-1.72, 3.65, 17.7], [-1.72, 2.43, 19.42], [-3.44, 1.22, 19.42], [-3.45, 0.03, 21.22], [-1.73, 3.64, 21.17], [-1.76, 2.43, 22.92], [-3.45, 1.2, 23.02], [-3.49, 4.74, 24.84], [-1.69, 3.6, 24.64], [-0.0, 4.53, 7.81], [-15.48, 3.59, 7.32], [-15.48, 2.43, 9.07], [-17.2, 1.22, 9.12], [-17.2, 4.86, 10.85], [-15.48, 3.64, 10.82], [-15.48, 2.43, 12.54], [0.0, 1.22, 12.54], [-17.2, 0.0, 14.26], [-15.48, 3.65, 14.26], [-15.48, 2.43, 15.98], [-17.2, 1.22, 15.98], [0.0, 0.0, 17.7], [-15.48, 3.65, 17.7], [-15.48, 2.43, 19.42], [-17.2, 1.22, 19.42], [-0.01, 4.86, 21.14], [-15.48, 3.64, 21.16], [-15.46, 2.43, 22.91], [0.0, 1.23, 22.88], [-17.17, 4.62, 24.28], [-15.4, 3.68, 24.65], [-12.18, 4.69, 48.72], [-10.73, 2.26, 48.25], [-13.6, 2.26, 46.0], [-12.16, 4.69, 43.87], [-10.72, 2.26, 43.03], [-12.16, 4.69, 41.0], [-10.72, 2.26, 40.15], [-13.59, 2.26, 38.01], [-12.16, 4.69, 35.87], [-10.72, 2.26, 35.02], [-12.16, 4.69, 32.99], [-10.72, 2.26, 32.14], [-13.58, 2.3, 30.04], [-12.17, 4.83, 27.85], [-10.74, 2.39, 27.18], [-7.88, 2.26, 48.72], [-6.43, 4.69, 48.25], [-9.3, 4.7, 46.0], [-7.86, 2.26, 43.87], [-6.42, 4.69, 43.03], [-7.86, 2.26, 41.0], [-6.42, 4.69, 40.15], [-9.29, 4.69, 38.01], [-7.86, 2.26, 35.87], [-6.42, 4.69, 35.02], [-7.86, 2.26, 32.99], [-6.42, 4.69, 32.14], [-9.28, 4.66, 30.0], [-7.82, 2.11, 27.87], [-6.38, 4.52, 27.15], [-3.58, 4.69, 48.72], [-2.13, 2.26, 48.25], [-5.0, 2.26, 46.0], [-3.56, 4.69, 43.87], [-2.12, 2.26, 43.03], [-3.56, 4.69, 41.0], [-2.12, 2.26, 40.15], [-4.99, 2.26, 38.01], [-3.56, 4.69, 35.87], [-2.12, 2.26, 35.02], [-3.56, 4.69, 32.99], [-2.12, 2.26, 32.14], [-4.98, 2.27, 29.96], [-3.47, 0.15, 27.49], [-1.91, 2.54, 27.0], [-16.48, 2.26, 48.72], [-15.03, 4.69, 48.25], [-0.7, 4.7, 46.0], [-16.46, 2.26, 43.87], [-15.02, 4.69, 43.03], [-16.46, 2.26, 41.0], [-15.02, 4.69, 40.15], [-0.69, 4.69, 38.01], [-16.46, 2.26, 35.87], [-15.02, 4.69, 35.02], [-16.46, 2.26, 32.99], [-15.02, 4.69, 32.14], [-0.69, 4.68, 30.01], [-16.43, 2.15, 27.96], [-15.04, 4.57, 27.26]], "largest_force_eV_per_A": 0.046}, "run_times": ["structure search with the learned potential PET-MAD and D3 (170 atoms): 326 s on 16 vCPUs (AMD EPYC).", "r²SCAN+rVV10 potentials and edges of a bulk crystal in our DFT code, 2 runs (2 to 5 atoms): 4 to 6 s each on 16 vCPUs (AMD EPYC).", "HSE06 band edges of a bulk crystal in our DFT code, 2 runs (2 to 5 atoms): 6 to 8 s each on 16 vCPUs (AMD EPYC).", "r²SCAN+rVV10 relaxation of a slab in our DFT code, 3 runs (60 to 170 atoms): 112 to 548 s each on 16 vCPUs (Intel Xeon).", "r²SCAN+rVV10 single point of a slab in our DFT code, 3 runs (60 to 170 atoms): 51 to 505 s each on 16 vCPUs (Intel Xeon)."]}